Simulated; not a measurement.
{"material": "P-3m1 Ba₃MgNb₂O₉(10-12) on P6₃/mmc AgCoO₂(10-10)", "family": "junctions of semiconductors and insulators", "design": {"substrate": "AgCoO2", "film": "Ba3MgNb2O9", "fit": 1}, "method": "One abrupt interface between two stoichiometric slabs in vacuum, at 0 K, with the film strained to the substrate. Indices are on the axes of each space group's standard setting. Each crystal was relaxed beforehand in r²SCAN+rVV10 in VASP. The learned potential PET-MAD ranked its faces and endings, and with D3 chose the arrangement, and but for magnetic metals and some other magnets set the film's thinning and inner displacements and each slab's far face, which DFT holds as they are. r²SCAN+rVV10 in our DFT code (PAW, 480 eV, dipole correction) relaxed up to 6 Å on each side of the interface, and the same atoms of each slab alone, for up to three pairs of endings. The values are those of the pair with the highest work of separation less the cost of its two cuts, which is the potential's less what the bare slabs gain in DFT. Band edges are those of the unstrained bulk crystals in HSE06, plus any spin–orbit shift from r²SCAN in VASP, lined up by the atoms' potentials in each slab's middle, and followed to the interface along any field there.", "check_against_measurements": {"summary": "The valence offsets were compared with published measurements on 103 pairs, whatever face was measured, and the conduction offsets on 40, many of them derived from measured gaps. They were 0.91 and 0.93 eV off (root mean square). Half of the valence offsets were within 0.38 eV, but 19 missed by over 1 eV, and the worst by 3.9 eV. Sorted afterwards, those with a face that is said to be made neutral by a partly filled plane, or with a warning of a field, did no better than predicting no change, and those with a gap of over 6 eV were about 1.2 eV off. The work and the dipole are unchecked. About a fifth of the library was added after this comparison: most of its magnets, ordered alloys and semimetals, every crystal of over 24 atoms, and those with Pr, Nd or a noble gas.", "properties": {"valence offset": {"bar": "missed, with a mean error in a change of 0.92 eV, against a bar of 0.35 and 1.76 for predicting no change", "least_change_taken_as_resolved": "0.95 eV"}, "conduction offset": {"bar": "missed, with a mean error in a change of 0.70 eV, against a bar of 0.35 and 1.42 for predicting no change", "least_change_taken_as_resolved": "0.95 eV"}}}, "warnings": ["Nothing tests how far the two crystals would react in time, or whether this interface could be grown. Other faces, endings or oxygen contents can give very different values."], "caution": "Some of these results are doubtful; see the notes after them.", "substrate": {"formula": "AgCoO2", "space_group": "P6_3/mmc", "lattice_lengths_A": [2.853, 2.853, 12.242], "face": "(10-10)", "cells_in_the_ending": 1, "outer_planes_before_relaxing": "AgO₂, Co₂ at 0.8 Å, AgO₂ at 1.6 Å, AgO₂ at 2.5 Å", "on_the_relaxed_bare_face": "each element's outermost atom lies at a depth of 0.0 Å for Ag, 0.1 Å for O and 0.9 Å for Co", "hse06_gap_eV": 2.8, "r2scan_rvv10_gap_without_spin_orbit_coupling_eV": 1.12, "spin_orbit_coupling_included": true, "bare_ionisation_energy_eV": 6.59, "bare_electron_affinity_eV": 3.8}, "film": {"formula": "Ba3MgNb2O9", "space_group": "P-3m1", "lattice_lengths_A": [5.762, 5.762, 7.072], "face": "(10-12)", "cells_in_the_ending": 1, "outer_planes_before_relaxing": "O₃, Ba₃MgNb₂O₃ at 1.4 Å, O₆ at 2.9 Å (the cut goes through a plane of O₆, and leaves it partly filled, with O₃)", "on_the_relaxed_bare_face": "each element's outermost atom lies at a depth of 0.0 Å for O, 1.0 Å for Ba, 1.1 Å for Nb and 1.6 Å for Mg", "note": "The lattice lengths are the unstrained crystal's, and the bare levels the strained film's.", "hse06_gap_eV": 4.26, "r2scan_rvv10_gap_without_spin_orbit_coupling_eV": 3.29, "spin_orbit_coupling_included": true, "bare_ionisation_energy_eV": 7.08, "bare_electron_affinity_eV": 2.82}, "fit": "1 cell of Ba₃MgNb₂O₉(10-12) on 2 of AgCoO₂(10-10), with [1-210] along [1-210], in 69.9 Å² and 249 atoms; the film is strained by +0.1% and −1.0% in the plane and +0.4% along its normal", "values": {"valence_offset_eV": -1.28, "conduction_offset_eV": 0.18, "work_of_separation_J_per_m2": 1.32, "shortest_distance_across_A": 1.94, "interface_dipole_eV": -0.8, "alignment": "straddling (type I), with the lower conduction edge in AgCoO₂ and the higher valence edge in AgCoO₂"}, "standard_errors": {}, "definitions": {"valence_offset_eV": "The film's valence edge less the substrate's.", "conduction_offset_eV": "The film's conduction edge less the substrate's.", "work_of_separation_J_per_m2": "The energy to part the interface into two relaxed slabs, with the film still strained.", "shortest_distance_across_A": "The shortest distance between an atom of the substrate and one of the film.", "interface_dipole_eV": "How far joining raises the film's levels against the substrate's, from where a common vacuum level puts them."}, "search": ["the learned potential PET-MAD, with D3's dispersion, relaxed 32 placings, and has a work of separation of 1.25 J/m² for this one", "AgCoO₂ ends, before relaxing and in one cell of its face, in AgO₂, Co₂ at 0.8 Å, AgO₂ at 1.6 Å, AgO₂ at 2.5 Å", "Ba₃MgNb₂O₉ ends, before relaxing and in one cell of its face, in O₃, Ba₃MgNb₂O₃ at 1.4 Å, O₆ at 2.9 Å (the cut goes through a plane of O₆, and leaves it partly filled, with O₃)"], "other_endings": [], "bonding": "shortest distance across 1.94 Å (O–Co, the film's atom first); contacts within 1.17 times their covalent radii and 0.7 Å of both atoms' shortest: O–Co 4.3 per nm² at 1.94–2.01 Å, Ba–O 2.9 per nm² at 2.53–2.57 Å, Mg–Ag 1.4 per nm² at 2.76 Å, Ba–Ag 1.4 per nm² at 3.68 Å", "structure": {"cell_A": [[5.706, 0.0, 0.0], [0.0, 12.242, 0.0], [0.0, 0.0, 56.0]], "symbols": "Ag O O Co Co Ag O O Ag O O Co Co Ag O O Ag O O Co Co Ag O O Ag O O Co Co Ag O O Ag O O Co Co Ag O O Ag O O Co Co Ag O O Ag O O Co Co Ag O O Ag O O Co Co Ag O O Ag O O Co Co Ag O O Ag O O Co Co Ag O O Ag O O Co Co Ag O O Ag O O Co Co Ag O O Ag O O Co Co Ag O O Ag O O Co Co Ag O O Ag O O Co Co Ag O O Ag O O Co Co Ag O O Ag O O Co Co Ag O O Ag O O Co Co Ag O O O O O Nb O Ba Ba Mg O Ba O Nb O O O O O O Nb O Ba Ba Mg O Ba O Nb O O O O O O Nb O Ba Ba Mg O Ba O Nb O O O O O O Nb O Ba Ba Mg O Ba O Nb O O O O O O Nb O Ba Ba Mg O Ba O Nb O O O O O O Nb O Ba Ba Mg O Ba O Nb O O O O O O Nb O Ba Ba Mg O Ba O Nb O O O", "substrate_atoms": 144, "positions_from_the_learned_potential_A": [[1.43, 3.07, 6.8], [1.42, 0.99, 6.88], [1.43, 5.14, 6.89], [5.7, 0.13, 7.68], [0.0, 6.0, 7.68], [1.43, 9.18, 8.39], [1.42, 11.29, 8.42], [1.43, 7.08, 8.43], [0.0, 3.06, 9.27], [5.71, 0.92, 9.33], [0.0, 5.2, 9.33], [1.42, 12.21, 10.12], [1.43, 6.15, 10.12], [0.0, 9.18, 10.9], [0.0, 11.28, 10.94], [0.0, 7.09, 10.94], [1.43, 3.06, 11.74], [1.43, 0.94, 11.75], [1.43, 5.18, 11.75], [0.0, 0.0, 12.57], [0.0, 6.12, 12.57], [1.43, 9.18, 13.4], [1.43, 11.28, 13.4], [1.43, 7.08, 13.4], [0.0, 3.06, 14.22], [0.0, 0.96, 14.22], [0.0, 5.16, 14.22], [1.43, 0.0, 15.05], [1.43, 6.12, 15.05], [2.85, 9.18, 15.87], [2.85, 11.28, 15.87], [2.85, 7.08, 15.87], [1.43, 3.06, 16.69], [1.43, 0.96, 16.69], [1.43, 5.16, 16.69], [0.0, 0.0, 17.52], [0.0, 6.12, 17.52], [1.43, 9.18, 18.34], [1.43, 11.28, 18.34], [1.43, 7.08, 18.34], [0.0, 3.06, 19.16], [0.0, 0.96, 19.16], [0.0, 5.16, 19.16], [1.43, 0.0, 19.99], [1.43, 6.12, 19.99], [2.85, 9.18, 20.81], [2.85, 11.28, 20.81], [2.85, 7.08, 20.81], [1.43, 3.06, 21.63], [1.43, 0.96, 21.63], [1.43, 5.16, 21.63], [0.0, 0.0, 22.46], [0.0, 6.12, 22.46], [1.43, 9.18, 23.24], [1.43, 11.29, 23.28], [1.43, 7.07, 23.28], [0.01, 3.07, 24.13], [5.7, 0.97, 24.09], [0.02, 5.15, 24.1], [1.42, 0.03, 24.91], [1.44, 6.1, 24.93], [2.84, 9.19, 25.65], [2.84, 11.33, 25.75], [2.88, 7.05, 25.74], [1.43, 3.08, 26.67], [1.41, 0.98, 26.58], [1.46, 5.17, 26.61], [5.68, 12.17, 27.28], [0.05, 6.16, 27.42], [1.41, 9.23, 28.05], [1.34, 11.29, 28.11], [1.46, 7.19, 28.07], [4.28, 3.07, 6.8], [4.28, 0.99, 6.88], [4.28, 5.14, 6.89], [2.85, 0.13, 7.68], [2.86, 6.0, 7.68], [4.28, 9.18, 8.39], [4.28, 11.29, 8.42], [4.28, 7.08, 8.43], [2.85, 3.06, 9.27], [2.85, 0.92, 9.33], [2.86, 5.2, 9.33], [4.28, 12.21, 10.12], [4.28, 6.15, 10.12], [2.85, 9.18, 10.9], [2.85, 11.28, 10.94], [2.86, 7.09, 10.94], [4.28, 3.06, 11.74], [4.28, 0.94, 11.75], [4.28, 5.18, 11.75], [2.85, 0.0, 12.57], [2.85, 6.12, 12.57], [4.28, 9.18, 13.4], [4.28, 11.28, 13.4], [4.28, 7.08, 13.4], [2.85, 3.06, 14.22], [2.85, 0.96, 14.22], [2.85, 5.16, 14.22], [4.28, 0.0, 15.05], [4.28, 6.12, 15.05], [5.71, 9.18, 15.87], [5.71, 11.28, 15.87], [5.71, 7.08, 15.87], [4.28, 3.06, 16.69], [4.28, 0.96, 16.69], [4.28, 5.16, 16.69], [2.85, 0.0, 17.52], [2.85, 6.12, 17.52], [4.28, 9.18, 18.34], [4.28, 11.28, 18.34], [4.28, 7.08, 18.34], [2.85, 3.06, 19.16], [2.85, 0.96, 19.16], [2.85, 5.16, 19.16], [4.28, 0.0, 19.99], [4.28, 6.12, 19.99], [5.71, 9.18, 20.81], [5.71, 11.28, 20.81], [5.71, 7.08, 20.81], [4.28, 3.06, 21.63], [4.28, 0.96, 21.63], [4.28, 5.16, 21.63], [2.85, 0.0, 22.46], [2.85, 6.12, 22.46], [4.28, 9.18, 23.25], [4.28, 11.29, 23.28], [4.28, 7.07, 23.29], [2.85, 3.07, 24.13], [2.84, 0.97, 24.1], [2.87, 5.16, 24.1], [4.26, 0.03, 24.91], [4.3, 6.09, 24.93], [0.0, 9.15, 25.64], [5.69, 11.31, 25.67], [0.02, 7.03, 25.74], [4.28, 3.08, 26.61], [4.24, 0.99, 26.59], [4.31, 5.16, 26.61], [2.81, 0.01, 27.42], [2.89, 6.17, 27.41], [4.26, 9.22, 28.0], [4.28, 11.27, 28.12], [4.32, 7.18, 28.09], [3.21, 5.1, 49.07], [0.2, 0.95, 49.2], [3.11, 0.94, 49.2], [1.66, 0.83, 48.14], [1.55, 7.1, 48.05], [4.53, 2.91, 48.19], [4.56, 7.01, 47.82], [1.65, 9.09, 47.63], [1.64, 3.09, 47.86], [4.51, 11.33, 47.95], [1.65, 11.08, 47.96], [1.85, 5.06, 47.81], [2.95, 5.15, 46.33], [0.1, 5.1, 46.75], [0.21, 0.88, 46.42], [3.09, 0.91, 46.43], [3.17, 9.07, 46.46], [0.14, 9.13, 46.44], [4.5, 9.11, 45.05], [4.5, 2.96, 45.06], [1.64, 11.24, 45.0], [1.64, 2.95, 45.04], [4.53, 5.04, 45.03], [4.48, 11.12, 44.99], [1.63, 7.07, 44.96], [4.52, 7.16, 44.98], [4.5, 1.06, 45.0], [0.19, 0.95, 43.62], [3.11, 0.95, 43.62], [3.07, 9.12, 43.57], [0.22, 9.13, 43.57], [0.25, 5.05, 43.52], [3.04, 5.05, 43.52], [1.65, 5.0, 42.19], [1.65, 11.1, 42.14], [4.5, 7.09, 42.12], [4.5, 11.17, 42.12], [1.65, 0.97, 42.12], [1.65, 7.09, 42.12], [4.5, 3.0, 42.12], [1.65, 3.08, 42.11], [1.65, 9.18, 42.05], [3.04, 9.12, 40.73], [0.25, 9.12, 40.73], [0.22, 5.05, 40.67], [3.07, 5.05, 40.67], [3.11, 0.98, 40.62], [0.19, 0.98, 40.62], [4.5, 0.92, 39.3], [4.5, 7.02, 39.24], [1.65, 3.01, 39.23], [1.65, 7.1, 39.23], [4.5, 9.13, 39.23], [4.5, 3.01, 39.23], [1.65, 11.17, 39.23], [4.5, 11.24, 39.21], [4.5, 5.1, 39.15], [0.19, 5.04, 37.83], [3.11, 5.04, 37.83], [3.07, 0.98, 37.78], [0.22, 0.98, 37.78], [0.25, 9.15, 37.72], [3.04, 9.15, 37.73], [1.65, 9.09, 36.4], [1.65, 2.95, 36.35], [4.5, 11.18, 36.33], [4.5, 3.02, 36.33], [1.65, 5.06, 36.33], [1.65, 11.18, 36.33], [4.5, 7.1, 36.33], [1.65, 7.17, 36.32], [1.65, 1.03, 36.26], [3.04, 0.97, 34.94], [0.25, 0.97, 34.94], [0.22, 9.14, 34.88], [3.07, 9.14, 34.88], [3.11, 5.07, 34.83], [0.19, 5.07, 34.83], [4.5, 4.96, 33.47], [4.51, 11.12, 33.47], [1.64, 7.02, 33.47], [1.66, 11.19, 33.5], [4.52, 1.01, 33.45], [4.49, 7.13, 33.48], [1.64, 3.07, 33.42], [4.51, 3.06, 33.45], [4.51, 9.17, 33.42], [0.14, 9.15, 32.02], [3.16, 9.15, 32.03], [3.11, 5.02, 31.96], [0.17, 5.05, 31.99], [0.11, 1.05, 31.65], [3.04, 1.06, 32.01], [1.79, 0.96, 30.66], [1.65, 7.04, 30.78], [4.46, 3.14, 30.29], [4.48, 7.02, 30.6], [1.66, 9.11, 30.85], [1.6, 3.06, 30.56], [4.55, 11.22, 30.65], [1.69, 11.25, 30.77], [1.6, 5.15, 30.33], [2.97, 5.13, 29.07], [0.16, 5.15, 29.12], [2.82, 1.02, 29.07]], "relaxed_positions_A": [[1.43, 3.07, 6.8], [1.42, 0.99, 6.88], [1.43, 5.14, 6.89], [5.7, 0.13, 7.68], [0.0, 6.0, 7.68], [1.43, 9.18, 8.39], [1.42, 11.29, 8.42], [1.43, 7.08, 8.43], [0.0, 3.06, 9.27], [5.71, 0.92, 9.33], [0.0, 5.2, 9.33], [1.42, 12.21, 10.12], [1.43, 6.15, 10.12], [0.0, 9.18, 10.9], [0.0, 11.28, 10.94], [0.0, 7.09, 10.94], [1.43, 3.06, 11.74], [1.43, 0.94, 11.75], [1.43, 5.18, 11.75], [0.0, 0.0, 12.57], [0.0, 6.12, 12.57], [1.43, 9.18, 13.4], [1.43, 11.28, 13.4], [1.43, 7.08, 13.4], [0.0, 3.06, 14.22], [0.0, 0.96, 14.22], [0.0, 5.16, 14.22], [1.43, 0.0, 15.05], [1.43, 6.12, 15.05], [2.85, 9.18, 15.87], [2.85, 11.28, 15.87], [2.85, 7.08, 15.87], [1.43, 3.06, 16.69], [1.43, 0.96, 16.69], [1.43, 5.16, 16.69], [0.0, 0.0, 17.52], [0.0, 6.12, 17.52], [1.43, 9.18, 18.34], [1.43, 11.28, 18.34], [1.43, 7.08, 18.34], [0.0, 3.06, 19.16], [0.0, 0.96, 19.16], [0.0, 5.16, 19.16], [1.43, 0.0, 19.99], [1.43, 6.12, 19.99], [2.85, 9.18, 20.81], [2.85, 11.28, 20.81], [2.85, 7.08, 20.81], [1.43, 3.06, 21.63], [1.43, 0.96, 21.63], [1.43, 5.16, 21.63], [0.0, 0.0, 22.46], [0.0, 6.12, 22.46], [1.42, 9.18, 23.25], [1.43, 11.29, 23.28], [1.43, 7.07, 23.28], [0.0, 3.07, 24.13], [5.69, 0.97, 24.09], [0.02, 5.16, 24.1], [1.41, 0.03, 24.91], [1.45, 6.1, 24.94], [2.84, 9.19, 25.66], [2.83, 11.32, 25.75], [2.88, 7.06, 25.73], [1.43, 3.08, 26.69], [1.4, 0.98, 26.58], [1.47, 5.18, 26.61], [5.68, 12.17, 27.28], [0.06, 6.18, 27.41], [1.41, 9.25, 28.09], [1.33, 11.3, 28.11], [1.47, 7.22, 28.05], [4.28, 3.07, 6.8], [4.28, 0.99, 6.88], [4.28, 5.14, 6.89], [2.85, 0.13, 7.68], [2.86, 6.0, 7.68], [4.28, 9.18, 8.39], [4.28, 11.29, 8.42], [4.28, 7.08, 8.43], [2.85, 3.06, 9.27], [2.85, 0.92, 9.33], [2.86, 5.2, 9.33], [4.28, 12.21, 10.12], [4.28, 6.15, 10.12], [2.85, 9.18, 10.9], [2.85, 11.28, 10.94], [2.86, 7.09, 10.94], [4.28, 3.06, 11.74], [4.28, 0.94, 11.75], [4.28, 5.18, 11.75], [2.85, 0.0, 12.57], [2.85, 6.12, 12.57], [4.28, 9.18, 13.4], [4.28, 11.28, 13.4], [4.28, 7.08, 13.4], [2.85, 3.06, 14.22], [2.85, 0.96, 14.22], [2.85, 5.16, 14.22], [4.28, 0.0, 15.05], [4.28, 6.12, 15.05], [5.71, 9.18, 15.87], [5.71, 11.28, 15.87], [5.71, 7.08, 15.87], [4.28, 3.06, 16.69], [4.28, 0.96, 16.69], [4.28, 5.16, 16.69], [2.85, 0.0, 17.52], [2.85, 6.12, 17.52], [4.28, 9.18, 18.34], [4.28, 11.28, 18.34], [4.28, 7.08, 18.34], [2.85, 3.06, 19.16], [2.85, 0.96, 19.16], [2.85, 5.16, 19.16], [4.28, 0.0, 19.99], [4.28, 6.12, 19.99], [5.71, 9.18, 20.81], [5.71, 11.28, 20.81], [5.71, 7.08, 20.81], [4.28, 3.06, 21.63], [4.28, 0.96, 21.63], [4.28, 5.16, 21.63], [2.85, 0.0, 22.46], [2.85, 6.12, 22.46], [4.28, 9.18, 23.25], [4.27, 11.29, 23.28], [4.28, 7.07, 23.29], [2.85, 3.07, 24.13], [2.84, 0.97, 24.09], [2.87, 5.16, 24.1], [4.25, 0.03, 24.91], [4.3, 6.1, 24.94], [0.0, 9.16, 25.66], [5.68, 11.31, 25.67], [0.02, 7.05, 25.74], [4.28, 3.08, 26.63], [4.25, 0.99, 26.58], [4.32, 5.16, 26.61], [2.81, 0.02, 27.42], [2.9, 6.18, 27.4], [4.26, 9.22, 28.02], [4.28, 11.27, 28.1], [4.32, 7.2, 28.07], [3.21, 5.08, 49.07], [0.21, 0.94, 49.2], [3.11, 0.92, 49.2], [1.66, 0.81, 48.14], [1.55, 7.08, 48.05], [4.53, 2.89, 48.19], [4.56, 7.0, 47.82], [1.65, 9.08, 47.63], [1.64, 3.07, 47.86], [4.52, 11.31, 47.95], [1.66, 11.07, 47.96], [1.86, 5.04, 47.81], [2.96, 5.14, 46.33], [0.11, 5.08, 46.75], [0.22, 0.87, 46.42], [3.09, 0.89, 46.43], [3.17, 9.06, 46.46], [0.15, 9.12, 46.44], [4.51, 9.1, 45.05], [4.51, 2.94, 45.06], [1.65, 11.23, 45.0], [1.65, 2.94, 45.04], [4.53, 5.03, 45.03], [4.49, 11.1, 44.99], [1.64, 7.06, 44.96], [4.53, 7.15, 44.98], [4.51, 1.04, 45.0], [0.2, 0.94, 43.62], [3.11, 0.94, 43.62], [3.08, 9.11, 43.57], [0.23, 9.11, 43.57], [0.26, 5.04, 43.52], [3.05, 5.04, 43.52], [1.65, 4.98, 42.19], [1.66, 11.08, 42.14], [4.51, 7.07, 42.12], [4.51, 11.16, 42.12], [1.65, 0.95, 42.12], [1.65, 7.07, 42.12], [4.51, 2.99, 42.12], [1.65, 3.06, 42.11], [1.65, 9.16, 42.05], [3.05, 9.1, 40.73], [0.26, 9.1, 40.73], [0.23, 5.03, 40.67], [3.08, 5.04, 40.67], [3.11, 0.96, 40.62], [0.19, 0.96, 40.62], [4.51, 0.9, 39.3], [4.51, 7.01, 39.24], [1.65, 3.0, 39.23], [1.65, 7.08, 39.23], [4.51, 9.12, 39.23], [4.51, 3.0, 39.23], [1.65, 11.15, 39.23], [4.51, 11.23, 39.21], [4.51, 5.09, 39.15], [0.2, 5.03, 37.83], [3.11, 5.03, 37.83], [3.08, 0.96, 37.78], [0.23, 0.96, 37.78], [0.26, 9.13, 37.72], [3.05, 9.13, 37.73], [1.65, 9.07, 36.4], [1.66, 2.93, 36.35], [4.51, 11.16, 36.33], [4.51, 3.01, 36.33], [1.65, 5.04, 36.33], [1.65, 11.16, 36.33], [4.51, 7.08, 36.33], [1.65, 7.15, 36.32], [1.65, 1.01, 36.26], [3.05, 0.95, 34.94], [0.26, 0.95, 34.94], [0.23, 9.13, 34.88], [3.08, 9.13, 34.88], [3.11, 5.06, 34.83], [0.19, 5.06, 34.83], [4.5, 4.95, 33.47], [4.52, 11.11, 33.47], [1.65, 6.99, 33.46], [1.67, 11.18, 33.5], [4.52, 0.99, 33.45], [4.5, 7.12, 33.48], [1.64, 3.07, 33.41], [4.53, 3.04, 33.46], [4.51, 9.14, 33.41], [0.15, 9.13, 32.03], [3.16, 9.14, 32.04], [3.12, 5.0, 31.97], [0.18, 5.04, 32.0], [0.08, 1.04, 31.59], [3.03, 1.06, 32.02], [1.79, 0.94, 30.65], [1.65, 7.02, 30.78], [4.46, 3.13, 30.3], [4.48, 7.0, 30.59], [1.66, 9.09, 30.83], [1.6, 3.06, 30.58], [4.55, 11.2, 30.65], [1.7, 11.24, 30.77], [1.6, 5.13, 30.32], [2.97, 5.12, 29.07], [0.16, 5.14, 29.12], [2.82, 1.04, 29.06]], "largest_force_eV_per_A": 0.047}, "notes_on_the_results": {"warnings": ["Ba₃MgNb₂O₉'s bare levels, and so the dipole, are those of its partly filled plane, and may be far from a real surface's. So may the line-up, where the crystals hardly bond."]}, "run_times": ["structure search with the learned potential PET-MAD and D3 (249 atoms): 735 s on 16 vCPUs (AMD EPYC).", "r²SCAN+rVV10 potentials and edges of a bulk crystal in our DFT code, 2 runs (8 to 15 atoms): 4 to 8 s each on 16 vCPUs (AMD EPYC).", "HSE06 band edges of a bulk crystal in our DFT code, 2 runs (8 to 15 atoms): 9 to 10 s each on 16 vCPUs (AMD EPYC).", "r²SCAN+rVV10 relaxation of a slab in our DFT code, 3 runs (105 to 249 atoms): 113 to 2,294 s each on 16 vCPUs (AMD EPYC, Intel Xeon).", "r²SCAN+rVV10 single point of a slab in our DFT code, 3 runs (105 to 249 atoms): 53 to 485 s each on 16 vCPUs (AMD EPYC, Intel Xeon)."]}